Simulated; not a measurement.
{"formula": "FrK2CoO2", "space_group": "I4/mmm", "property": "effective masses", "method": {"name": "r²SCAN without spin–orbit coupling or phonons, as the bare bands' conductivity masses, averaged over each edge's carriers at 300 K", "program": "The DFT code and BoltzTraP2 26.3.1"}, "notes": ["A carrier's mass is the harmonic mean over directions.", "The distance to the next band is the least at one k-point, among the states within 0.1 eV of the edge.", "The masses are averaged over magnetic domains.", "Spin–orbit coupling on its heavy atoms can change the masses markedly.", "The moments are held in their order, which a real crystal may have lost at 300 K. Another order, even of nearly the same energy, can halve or double a heavy mass.", "Values are capped at 50 mₑ. A heavier mass is only rough, and the interpolation's noise can make it far too light.", "The remaining notes are on the crystal's structure and ground state.", "Nearly all the compounds of Fr from which the hull is built are copies of like elements' compounds, so a missing competing phase is likelier than usual.", "r²SCAN can choose the wrong magnetic order, or give one to a crystal that really has none."], "caution": "Some of these results are doubtful; see the notes after them.", "structure": {"cell": {"a": 5.252, "c": 9.967}, "sites": [["Fr", "2a", 0, 0, 0], ["K", "4d", 0, 0.5, 0.25], ["Co", "2b", 0, 0, 0.5], ["O", "4e", 0, 0, 0.3249]], "relaxed_in": "r²SCAN", "starting_structure": "a guess, made by putting other elements into another crystal's structure, with its cell estimated from like compounds, by learned potentials and a fit to DFT's volumes"}, "values": {"electron_mass_mₑ": 0.6, "electron_masses_by_direction_mₑ": {"in the ab plane": 0.4, "along c": 38}, "electron_density_of_states_mass_mₑ": 3.0, "effective_density_of_conduction_states_at_300_K_per_cm3": 1.3e+20, "distance_to_the_next_conduction_band_of_its_spin_eV": 0.51, "hole_mass_mₑ": 8.7, "hole_masses_by_direction_mₑ": {"in the ab plane": 5.9, "along c": "over 50"}, "hole_density_of_states_mass_mₑ": 15, "effective_density_of_valence_states_at_300_K_per_cm3": 1.4e+21, "distance_to_the_next_valence_band_of_its_spin_eV": 0.0}, "ground_state": {"method": "r²SCAN", "program": "dft", "energy_above_hull_meV_per_atom": 0, "magnetic_order": "antiferromagnetic"}, "notes_on_the_results": {"notes": ["Holes: 5.88 mₑ in the ab plane and 190 along c, with a harmonic mean of 8.68. Their density-of-states mass, with all bands and valleys, is 14.7 mₑ. At the edge's own wavevector, the next band of its spin lies 0.09 eV lower. Among the states within 0.1 eV of the edge, that vertical distance falls to zero.", "The gap of these bands, 1.16 eV, is well under HSE06's, 2.49, but HSE06 can overstate the gaps of such compounds, so either may be the nearer.", "The magnetic cell is twice as large as the crystal's primitive cell. That folds the bands, so the next band can be the same one, brought from another wavevector.", "The remaining notes are on the crystal's structure and ground state.", "In rougher runs, whose k-points may differ, another magnetic order lies only 0.2 meV per Co above the one that is given, and has a gap in r²SCAN that is about 0.3 eV wider.", "Without a U, the gap in r²SCAN of a compound with moments on an open d shell can be several times too narrow."], "on_the_method": {"known_error": "We have no test on magnets or on bands as narrow as its holes', whose masses depend strongly on the functional, and whose real carriers often hop as small polarons."}}, "run_times": {"this_property": ["r²SCAN single point with band energies, 6 runs (12 atoms, 144 k-points, spin-polarised): from 33 s (bands at 260 k-points) to 2.0 min (bands at 320 k-points) on 16 vCPUs, summing to 7.3 min.", "BoltzTraP2, band interpolation and Boltzmann transport (12 atoms, 6 bands, 586 irreducible k-points): 6 s on 4 vCPUs (Intel Xeon).", "Together these used 2.0 vCPU-hours."]}}